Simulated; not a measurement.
{"property": "wetting of a surface by a metal: the energies of its first pseudomorphic layers", "metal": "Mo", "substrate": "Au(110)", "series": ["Whole layers on Au(110), by the metal", "Whole layers of Mo, by the substrate"], "slab": "The slab was cut from the bulk crystal, and its lowest 3 atoms are held. Its cell has 11 atoms.", "method": "Plane-wave PAW DFT, with a dipole correction, a 17×12 k-mesh shifted off Γ and 0.15 eV of Gaussian smearing, from which the energies are extrapolated to none. r²SCAN+rVV10 (cutoff 450 eV) chose the structures. PBEsol (420 eV), rev-vdW-DF2 (420 eV) and RPBE (420 eV) relaxed those again wherever they give a value, with no wider search. Each of these has its own lattice constant. In the DFT code each final energy had a search for lower electronic states with collinear spins, which doesn't try every magnetic order. There is no spin–orbit, zero-point or thermal term, and no vibrations were calculated. The free atom is in each method's lowest state, which needn't be the real atom's.", "search": "Each layer has one atom in the face's smallest cell. It was relaxed from each deep hollow of the best stack so far. The stacks of two and three were also built whole on the clean slab, with each layer in either of its two deepest places, and relaxed. Each method then relaxed the best again from a shifted start with no symmetry, while the other places may be saddles. The buried layer began as the first, with its atom and the substrate's top one swapped. The face's smallest cell allows nothing with a longer period, such as a slightly denser or looser layer, a dislocation, a ripple, or an alloy or antiferromagnetic order within a layer, any of which could lie lower. The clean face is unreconstructed too, which favours wetting where the real one reconstructs.", "definitions": "A layer's energy is the best stack's with it less the best without it, for each atom, over the unstrained bulk metal. If the first is negative, a whole layer is lower than large islands on this bare surface, so the metal wets it in equilibrium. If it's positive, this pseudomorphic layer alone doesn't wet.", "known_errors": "This method missed our own mark against measurements. In r²SCAN+rVV10 the first layer's sign gave the observed growth in 29 of 35 pairs, and wrongly said 'wets' in 1 and 'does not wet' in 5, while guessing that metals alone are wetted gets 29. Most of the latter misses are cobalt's. Real growth needn't be in equilibrium, and no nitride or carbide was among those pairs. On twelve of their own faces, metals' layers, which should be zero, were within 0.04 eV of it (about 1% of their cohesive energies). The smallest cell can hold a layer that isn't stable. ", "doubts": ["Some of these results are doubtful; see the notes after them."], "layers'_energies_over_the_bulk_metal_eV": {"layer 1": {"r²SCAN+rVV10": 2.17, "PBEsol": 2.17, "rev-vdW-DF2": 2.17, "RPBE": 2.27}, "layer 2": {"r²SCAN+rVV10": 0.02, "PBEsol": -0.05, "rev-vdW-DF2": -0.03, "RPBE": 0.01}, "layer 3": {"r²SCAN+rVV10": -0.1, "PBEsol": -0.14, "rev-vdW-DF2": -0.18, "RPBE": -0.24}}, "agreement_on_the_sign": {"layer 1": "all 4 methods agree", "layer 2": "too close to tell, as a value is within 0.04 eV of zero", "layer 3": "all 4 methods agree"}, "first_layer's_change_of_the_surface_energy_J_per_m2": {"r²SCAN+rVV10": 2.92, "PBEsol": 2.94, "rev-vdW-DF2": 2.88, "RPBE": 2.92}, "first_layer's_binding_against_free_atoms_eV": {"r²SCAN+rVV10": 3.82, "PBEsol": 4.95, "rev-vdW-DF2": 4.59, "RPBE": 3.38}, "first_layer_buried_under_the_substrate's_top_layer_over_lying_on_it_eV": {"r²SCAN+rVV10": -0.86, "PBEsol": -1.03, "rev-vdW-DF2": -0.97, "RPBE": -0.92}, "free_atom's_unpaired_electrons": {"r²SCAN+rVV10": 6.0, "PBEsol": 6.0, "rev-vdW-DF2": 6.0, "RPBE": 6.0}, "bulk_metal_cohesive_energy_eV": {"r²SCAN+rVV10": 5.99, "PBEsol": 7.12, "rev-vdW-DF2": 6.76, "RPBE": 5.65}, "in_r²SCAN+rVV10": {"surface_cell_ang": [[2.9, 0.0], [0.0, 4.101]], "bulk_metal": "bcc, with a = 3.143 Å", "principal_strains_of_the_layers_percent": {"against fcc (110) at the same volume per atom": [3.5, 3.5]}, "clean_slab": {"work_function_eV": 4.99}, "with 1 layer": {"neighbours_beneath_from_the_first_layer_up": ["4 Au at 2.76 Å and 1 Au at 2.78 Å, and straight above Au at a depth of 2.78 Å"], "bader_charges_from_the_first_layer_up_e": [0.67], "Hirshfeld_moments_from_the_first_layer_up_muB": [2.39], "top_layer's_d_band_centre_within_-10_to_8_eV_of_the_Fermi_level_eV": -0.24, "work_function_eV": 4.21, "atoms_ang": ["Au 0.000 0.000 2.000", "Au 1.450 2.050 3.450", "Au 0.000 0.000 4.900", "Au 1.450 2.050 6.351", "Au 0.000 0.000 7.809", "Au 1.450 2.050 9.256", "Au 0.000 0.000 10.715", "Au 1.450 2.050 12.161", "Au 0.000 0.000 13.632", "Au 1.450 2.050 15.059", "Au 0.000 0.000 16.694", "Mo 1.450 2.050 17.840"]}, "with 2 layers": {"neighbours_beneath_from_the_first_layer_up": ["2 Au at 2.88 Å, 1 Au at 2.92 Å and 2 Au at 2.96 Å, and straight above Au at a depth of 2.92 Å", "2 Mo at 2.52 Å and 1 Au at 2.72 Å"], "bader_charges_from_the_first_layer_up_e": [0.41, 0.1], "Hirshfeld_moments_from_the_first_layer_up_muB": [0.0, 0.0], "top_layer's_d_band_centre_within_-10_to_8_eV_of_the_Fermi_level_eV": 0.05, "work_function_eV": 3.8, "atoms_ang": ["Au 0.000 0.000 2.000", "Au 1.450 2.050 3.450", "Au 0.000 0.000 4.900", "Au 1.450 2.050 6.349", "Au 0.000 0.000 7.808", "Au 1.450 2.050 9.248", "Au -0.003 -0.001 10.710", "Au 1.444 2.049 12.156", "Au -0.009 -0.002 13.609", "Au 1.425 2.048 15.078", "Au -0.058 -0.002 16.509", "Mo 1.312 2.048 17.994", "Mo 3.350 4.096 19.180"]}, "with 3 layers": {"neighbours_beneath_from_the_first_layer_up": ["2 Au at 2.91 Å, 2 Au at 2.95 Å and 1 Au at 2.96 Å, and straight above Au at a depth of 2.96 Å", "2 Mo at 2.62 Å, 1 Au at 2.78 Å and 2 Mo at 3.04 Å", "1 Mo at 2.42 Å and 2 Mo at 2.52 Å"], "top_layer's_other_places_over_this_one_eV": {"1 Mo at 2.31 Å, and straight above Mo at a depth of 2.31 Å": 0.15}, "bader_charges_from_the_first_layer_up_e": [0.5, 0.11, -0.05], "Hirshfeld_moments_from_the_first_layer_up_muB": [0.0, 0.0, 0.0], "top_layer's_d_band_centre_within_-10_to_8_eV_of_the_Fermi_level_eV": -0.15, "work_function_eV": 4.19, "atoms_ang": ["Au 0.000 0.000 2.000", "Au 1.450 2.050 3.450", "Au 0.000 0.000 4.900", "Au 1.449 2.050 6.348", "Au -0.002 0.000 7.809", "Au 1.446 2.051 9.251", "Au -0.006 0.000 10.714", "Au 1.443 2.051 12.158", "Au -0.001 0.000 13.620", "Au 1.468 2.051 15.084", "Au -0.008 0.000 16.532", "Mo 1.392 2.051 18.041", "Mo 3.251 4.101 19.293", "Mo 5.110 6.152 20.315"]}, "with the buried layer": {"top_atoms_ang": ["Au 0.000 0.000 13.633", "Au 1.450 2.050 15.051", "Mo 0.000 0.000 16.504", "Au 1.450 2.050 17.825"]}}, "notes_on_the_results": {"doubts": ["Under the stack of 1 an atom of the substrate moved by 0.4 Å in RPBE, so the energy there includes a change of the substrate itself."]}, "run_times": ["r²SCAN+rVV10 relaxation of a bulk metal in the DFT code, 2 runs (1 atoms): 8 to 9 s each on 8 vCPUs (AMD EPYC).", "r²SCAN+rVV10 relaxation of a clean slab (11 atoms): 105 s on 16 vCPUs (AMD EPYC).", "r²SCAN+rVV10 relaxation of whole layers, with the search for lower states, in the DFT code, 21 runs (12 to 14 atoms): 269 to 2,081 s each on 8 vCPUs (AMD EPYC, AMD EPYC 9755, Intel Xeon).", "r²SCAN+rVV10 relaxation of whole layers from a shifted start, with no symmetry, in the DFT code, 5 runs (12 to 14 atoms): 129 to 590 s each on 8 vCPUs (AMD EPYC).", "PBEsol relaxation of a bulk metal in the DFT code, 2 runs (1 atoms): 7 s each on 8 vCPUs (AMD EPYC).", "PBEsol relaxation of a clean slab (11 atoms): 14 s on 16 vCPUs (AMD EPYC).", "PBEsol relaxation of whole layers, with the search for lower states, in the DFT code, 4 runs (12 to 14 atoms): 130 to 207 s each on 8 vCPUs (AMD EPYC).", "PBEsol relaxation of whole layers from a shifted start, with no symmetry, in the DFT code, 4 runs (12 to 14 atoms): 60 to 131 s each on 8 vCPUs (AMD EPYC).", "rev-vdW-DF2 relaxation of a bulk metal in the DFT code, 2 runs (1 atoms): 7 s each on 8 vCPUs (AMD EPYC).", "rev-vdW-DF2 relaxation of a clean slab (11 atoms): 14 s on 16 vCPUs (AMD EPYC).", "rev-vdW-DF2 relaxation of whole layers, with the search for lower states, in the DFT code, 4 runs (12 to 14 atoms): 127 to 178 s each on 8 vCPUs (AMD EPYC).", "rev-vdW-DF2 relaxation of whole layers from a shifted start, with no symmetry, in the DFT code, 4 runs (12 to 14 atoms): 78 to 243 s each on 8 vCPUs (AMD EPYC).", "RPBE relaxation of a bulk metal in the DFT code, 2 runs (1 atoms): 7 s each on 8 vCPUs (AMD EPYC).", "RPBE relaxation of a clean slab (11 atoms): 13 s on 16 vCPUs (AMD EPYC).", "RPBE relaxation of whole layers, with the search for lower states, in the DFT code, 4 runs (12 to 14 atoms): 124 to 246 s each on 8 vCPUs (AMD EPYC).", "RPBE relaxation of whole layers from a shifted start, with no symmetry, in the DFT code, 4 runs (12 to 14 atoms): 87 to 125 s each on 8 vCPUs (AMD EPYC).", "r²SCAN+rVV10 single point of a clean slab, with the search for lower states, in the DFT code (11 atoms): 83 s on 16 vCPUs (AMD EPYC).", "r²SCAN+rVV10 states of a free atom in the DFT code (1 atoms): 25 s on 8 vCPUs (AMD EPYC).", "PBEsol single point of a clean slab, with the search for lower states, in the DFT code (11 atoms): 58 s on 16 vCPUs (AMD EPYC).", "PBEsol states of a free atom in the DFT code (1 atoms): 10 s on 8 vCPUs (AMD EPYC).", "rev-vdW-DF2 single point of a clean slab, with the search for lower states, in the DFT code (11 atoms): 54 s on 16 vCPUs (AMD EPYC).", "rev-vdW-DF2 states of a free atom in the DFT code (1 atoms): 18 s on 8 vCPUs (AMD EPYC).", "RPBE single point of a clean slab, with the search for lower states, in the DFT code (11 atoms): 54 s on 16 vCPUs (AMD EPYC).", "RPBE states of a free atom in the DFT code (1 atoms): 9 s on 8 vCPUs (AMD EPYC)."]}